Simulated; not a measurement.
{"formula": "YCoSi2", "space_group": "P2_1/m", "property": "Bader charges", "method": {"name": "r²SCAN, with Bader's analysis of the density", "program": "our DFT code", "known_error": "In our tests on over 100 crystals, our DFT code's and VASP's mean charges of an element differed by 0.01 e in the median, and by about 0.3 e at most, in perchlorates, where our DFT code's match a calculation with all the electrons."}, "notes": ["Sites are numbered by element in the order of the structure's list, and are given only where an element's atoms differ by 0.05 e or more.", "A Bader charge is not an oxidation state: in a salt it's usually smaller, and in an alloy it also counts how the atoms share the space.", "Our own script averages the atoms' charges, and gives any maximum of the density on a bond between two like atoms of a non-metal or metalloid to those atoms.", "Electrons between the atoms, as in an electride, count as an atom's unless the density has a maximum there.", "The remaining notes are on the crystal's structure and ground state.", "r²SCAN can give a metal moments that are too large, or that the real one lacks, and can choose the wrong order."], "structure": {"cell": {"a": 4.218, "b": 3.953, "c": 7.949, "beta": 103.17}, "sites": [["Y", "2e", 0.1011, 0.25, 0.2053], ["Co", "2e", 0.3778, 0.25, 0.6163], ["Si", "2e", 0.4563, 0.25, 0.907], ["Si", "2e", 0.8224, 0.25, 0.5067]], "relaxed_in": "r²SCAN", "starting_structure": "a guess, made by putting other elements into another crystal's structure, and relaxing or resizing it with learned potentials"}, "values": {"mean_charges_e": {"Y": 1.66, "Co": -0.84, "Si": -0.41}, "charges_of_unlike_sites_e": {"Si1": -0.82, "Si2": 0.0}, "mean_basin_volumes_Å3": {"Y": 14.9, "Co": 14.5, "Si": 17.6}}, "ground_state": {"method": "r²SCAN", "program": "our DFT code", "energy_above_hull_meV_per_atom": 0, "magnetic_order": "ferromagnetic"}, "run_times": {"this_property": ["Our DFT code, r²SCAN single point with Bader charges (8 atoms, 672 k-points, spin-polarised): 48 s on 16 vCPUs (AMD EPYC)."]}}